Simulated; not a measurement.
{"formula": "Y2PtSi3", "space_group": "P6/mmm", "property": "electric field gradients and quadrupole couplings", "method": {"name": "r²SCAN", "program": "dft", "known_error": "These runs use's own PAW data, which differ from the ground state's."}, "notes": ["The gradients are for atoms at rest. Vzz is the tensor's principal value of largest size. A site's number counts its element's sites in the structure's order.", "Spin–orbit coupling is left out, which can move the gradients at and beside Pt. In our tests it moved some heavy elements' by next to nothing, and Bi's in Bi₂Se₃ by over half.", "We haven't compared a gradient at Pt with measurement, so the known error doesn't cover it."], "caution": "Some of these results are doubtful; see the notes after them.", "structure": {"cell": {"a": 8.098, "c": 4.12}, "sites": [["Y", "1a", 0, 0, 0], ["Y", "3f", 0.5, 0, 0], ["Pt", "2d", "1/3", "2/3", 0.5], ["Si", "6m", 0.166, 0.332, 0.5]], "relaxed_in": "r²SCAN", "starting_structure": "a guess, made by putting other elements into another crystal's structure, and relaxing or resizing it with learned potentials"}, "values": {"sites": {"Y1": {"Vzz_1e21_V_per_m2": 1.46, "asymmetry": 0.0}, "Y2": {"Vzz_1e21_V_per_m2": 5.89, "asymmetry": 0.49}, "Pt": {"Vzz_1e21_V_per_m2": 16.8, "asymmetry": 0.0, "Vzz_axis": "along c"}, "Si": {"Vzz_1e21_V_per_m2": -1.48, "asymmetry": 0.92}}}, "ground_state": {"method": "r²SCAN", "program": "dft", "energy_above_hull_meV_per_atom": 0, "magnetic_order": "none"}, "notes_on_the_results": {"notes": ["By Löwdin's projections in the DFT code, Pt's d orbitals hold 9.01 electrons, and dxy + dx²−y² − (dxz + dyz)/2 − dz² is −0.14, with z along the axis of Vzz. These counts move charge from anions to cations, so they compare only between sites with like neighbours, and to about 0.03 electron. A positive imbalance makes Vzz more positive, but uneven p orbitals, which aren't counted, often outweigh it.", "The gradient at Pt is what is left of large parts that cancel.", "At Y1, Y2 and Si, a coarser mesh of k-points may change the gradient by up to a quarter, or by 0.04 × 10²¹ V/m² where it is small.", "Where the asymmetry is near 1, Vzz's sign and axis say little.", "The remaining notes are on the crystal's structure and ground state.", "Learned potentials relaxed some other structures of this formula and put them higher, and DFT didn't calculate them, so one may still be lower."]}, "run_times": {"this_property": ["r²SCAN single point with electric field gradients (12 atoms, 1,024 k-points): 60 s on 4 vCPUs (Intel Xeon).", "r²SCAN single point with electric field gradients on a coarser k-mesh as a check (12 atoms, 432 k-points): 17 s on 4 vCPUs (Intel Xeon).", "r²SCAN single point (12 atoms, 432 k-points): 19 s on 4 vCPUs (AMD EPYC).", "Together these used 6.4 vCPU-minutes."]}}